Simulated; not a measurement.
{"material": "P2₁3 RuSi(100) on P4₂/mnm TiO₂(100)", "family": "junctions of semiconductors and insulators", "design": {"substrate": "TiO2", "film": "RuSi", "fit": 1}, "method": "One abrupt interface between two stoichiometric slabs in vacuum, at 0 K, with the film strained to the substrate. Indices are on the axes of each space group's standard setting. Each crystal was relaxed beforehand in r²SCAN+rVV10 in VASP. The learned potential PET-MAD ranked its faces and endings, and with D3 chose the arrangement, and but for magnetic metals and some other magnets set the film's thinning and inner displacements and each slab's far face, which DFT holds as they are. r²SCAN+rVV10 in our DFT code (PAW, 480 eV, dipole correction) relaxed up to 6 Å on each side of the interface, and the same atoms of each slab alone, for up to three pairs of endings. The values are those of the pair with the highest work of separation less the cost of its two cuts, which is the potential's less what the bare slabs gain in DFT. Band edges are those of the unstrained bulk crystals in HSE06, plus any spin–orbit shift from r²SCAN in VASP, lined up by the atoms' potentials in each slab's middle, and followed to the interface along any field there.", "check_against_measurements": {"summary": "The valence offsets were compared with published measurements on 103 pairs, whatever face was measured, and the conduction offsets on 40, many of them derived from measured gaps. They were 0.91 and 0.93 eV off (root mean square). Half of the valence offsets were within 0.38 eV, but 19 missed by over 1 eV, and the worst by 3.9 eV. Sorted afterwards, those with a face that is said to be made neutral by a partly filled plane, or with a warning of a field, did no better than predicting no change, and those with a gap of over 6 eV were about 1.2 eV off. The work and the dipole are unchecked. About a fifth of the library was added after this comparison: most of its magnets, ordered alloys and semimetals, every crystal of over 24 atoms, and those with Pr, Nd or a noble gas.", "properties": {"valence offset": {"bar": "missed, with a mean error in a change of 0.92 eV, against a bar of 0.35 and 1.76 for predicting no change", "least_change_taken_as_resolved": "0.95 eV"}, "conduction offset": {"bar": "missed, with a mean error in a change of 0.70 eV, against a bar of 0.35 and 1.42 for predicting no change", "least_change_taken_as_resolved": "0.95 eV"}}}, "warnings": ["Nothing tests how far the two crystals would react in time, or whether this interface could be grown. Other faces, endings or oxygen contents can give very different values."], "caution": "Some of these results are doubtful; see the notes after them.", "substrate": {"formula": "TiO2", "space_group": "P4_2/mnm", "lattice_lengths_A": [4.587, 4.587, 2.957], "face": "(100)", "cells_in_the_ending": 1, "outer_planes_before_relaxing": "O, Ti at 0.9 Å, O at 1.8 Å, O at 2.3 Å", "on_the_relaxed_bare_face": "each element's outermost atom lies at a depth of 0.0 Å for O and 1.0 Å for Ti", "hse06_gap_eV": 3.37, "r2scan_rvv10_gap_without_spin_orbit_coupling_eV": 2.21, "spin_orbit_coupling_included": false, "bare_ionisation_energy_eV": 8.38, "bare_electron_affinity_eV": 5.0}, "film": {"formula": "RuSi", "space_group": "P2_13", "lattice_lengths_A": [4.701, 4.701, 4.701], "face": "(100)", "cells_in_the_ending": 1, "outer_planes_before_relaxing": "RuSi, RuSi at 1.1 Å, RuSi at 2.4 Å", "on_the_relaxed_bare_face": "each element's outermost atom lies at a depth of 0.0 Å for Ru and 0.0 Å for Si", "note": "The lattice lengths are the unstrained crystal's, and the bare levels the strained film's.", "hse06_gap_eV": 0.7, "r2scan_rvv10_gap_without_spin_orbit_coupling_eV": 0.3, "spin_orbit_coupling_included": true, "bare_ionisation_energy_eV": 5.05, "bare_electron_affinity_eV": 4.36}, "fit": "3 cells of RuSi(100) on 5 of TiO₂(100), with [010] along [010], in 67.8 Å² and 240 atoms; the film is strained by +4.9% and −2.4% in the plane and −1.1% along its normal", "values": {"valence_offset_eV": 2.69, "conduction_offset_eV": 0.02, "work_of_separation_J_per_m2": 0.83, "shortest_distance_across_A": 1.7, "interface_dipole_eV": -0.63, "alignment": "between types I and II, as the two conduction edges are nearly level"}, "standard_errors": {"valence_offset_eV": 0.2, "conduction_offset_eV": 0.2, "interface_dipole_eV": 0.2}, "definitions": {"valence_offset_eV": "The film's valence edge less the substrate's.", "conduction_offset_eV": "The film's conduction edge less the substrate's.", "work_of_separation_J_per_m2": "The energy to part the interface into two relaxed slabs, with the film still strained.", "shortest_distance_across_A": "The shortest distance between an atom of the substrate and one of the film.", "interface_dipole_eV": "How far joining raises the film's levels against the substrate's, from where a common vacuum level puts them.", "standard_errors": "Rough allowances for tied endings, a field in a slab, charge in r²SCAN's bands or a semimetal's gap on the k-mesh. They aren't statistical, and leave out the method's own error."}, "search": ["the learned potential PET-MAD, with D3's dispersion, relaxed 32 placings, and has a work of separation of 1.26 J/m² for this one", "TiO₂ ends, before relaxing and in one cell of its face, in O, Ti at 0.9 Å, O at 1.8 Å, O at 2.3 Å", "RuSi ends, before relaxing and in one cell of its face, in RuSi, RuSi at 1.1 Å, RuSi at 2.4 Å", "RuSi is chiral, and the search may have laid it in either hand"], "other_endings": [], "bonding": "shortest distance across 1.70 Å (Si–O, the film's atom first); contacts within 1.17 times their covalent radii and 0.7 Å of both atoms' shortest: Si–O 4.4 per nm² at 1.70–1.74 Å, Ru–O 5.9 per nm² at 2.19–2.47 Å, Ru–Ti 4.4 per nm² at 2.47–2.99 Å", "structure": {"cell_A": [[0.0, 4.587, 0.0], [-14.787, 0.0, 0.0], [0.0, 0.0, 56.0]], "symbols": "O Ti O O Ti O O Ti O O Ti O O Ti O O Ti O O Ti O O Ti O O Ti O O Ti O O Ti O O Ti O O Ti O O Ti O O Ti O O Ti O O Ti O O Ti O O Ti O O Ti O O Ti O O Ti O O Ti O O Ti O O Ti O O Ti O O Ti O O Ti O O Ti O O Ti O O Ti O O Ti O O Ti O O Ti O O Ti O O Ti O O Ti O O Ti O O Ti O O Ti O Ru Si Si Ru Ru Si Si Ru Ru Si Si Ru Ru Si Si Ru Ru Si Si Ru Ru Si Si Ru Ru Si Si Ru Ru Si Si Ru Ru Si Si Ru Ru Si Si Ru Ru Si Si Ru Ru Si Si Ru Ru Si Si Ru Ru Si Si Ru Ru Si Si Ru Ru Si Si Ru Ru Si Si Ru Ru Si Si Ru Ru Si Si Ru Ru Si Si Ru Ru Si Si Ru Ru Si Si Ru Ru Si Si Ru Ru Si Si Ru Ru Si Si Ru Ru Si Si Ru Ru Si Si Ru Ru Si Si Ru Ru Si Si Ru Ru Si Si Ru", "substrate_atoms": 120, "positions_from_the_learned_potential_A": [[-11.83, 1.71, 7.61], [-10.35, 2.21, 8.59], [-11.83, 3.41, 9.37], [-10.35, 1.0, 9.95], [-11.84, 4.55, 10.83], [-10.35, 3.74, 11.72], [-11.83, 1.45, 12.24], [-10.35, 2.29, 13.14], [-11.83, 3.19, 14.04], [-10.35, 0.9, 14.54], [-11.83, 0.0, 15.44], [-10.35, 3.69, 16.33], [-11.83, 1.4, 16.83], [-10.35, 2.29, 17.73], [-11.83, 3.19, 18.63], [-10.35, 0.9, 19.12], [-11.83, 0.0, 20.02], [-10.34, 3.7, 20.91], [-11.82, 1.39, 21.45], [-10.42, 2.35, 22.37], [-11.83, 3.28, 23.13], [-10.31, 1.08, 23.84], [-11.86, 0.45, 24.91], [-10.45, 3.68, 25.5], [-8.87, 1.71, 7.61], [-7.4, 2.21, 8.59], [-8.87, 3.41, 9.37], [-7.39, 1.0, 9.95], [-8.88, 4.55, 10.83], [-7.39, 3.74, 11.72], [-8.87, 1.45, 12.24], [-7.39, 2.29, 13.14], [-8.87, 3.19, 14.04], [-7.39, 0.9, 14.54], [-8.87, 0.0, 15.44], [-7.39, 3.69, 16.33], [-8.87, 1.4, 16.83], [-7.39, 2.29, 17.73], [-8.87, 3.19, 18.63], [-7.39, 0.9, 19.12], [-8.87, 0.0, 20.02], [-7.38, 3.67, 20.91], [-8.86, 1.38, 21.45], [-7.4, 2.23, 22.17], [-8.85, 3.28, 23.14], [-7.49, 1.11, 23.85], [-8.87, 4.48, 24.47], [-7.5, 3.79, 25.51], [-5.92, 1.71, 7.61], [-4.44, 2.21, 8.59], [-5.91, 3.41, 9.37], [-4.44, 1.0, 9.95], [-5.92, 4.55, 10.83], [-4.44, 3.74, 11.72], [-5.91, 1.45, 12.24], [-4.44, 2.29, 13.14], [-5.91, 3.19, 14.04], [-4.44, 0.9, 14.54], [-5.91, 0.0, 15.44], [-4.44, 3.69, 16.33], [-5.91, 1.4, 16.83], [-4.44, 2.29, 17.73], [-5.91, 3.19, 18.63], [-4.44, 0.9, 19.12], [-5.91, 0.0, 20.02], [-4.42, 3.68, 20.97], [-5.88, 1.32, 21.56], [-4.37, 2.39, 22.41], [-5.95, 3.26, 23.17], [-4.36, 1.01, 23.97], [-5.96, 0.11, 24.32], [-4.87, 3.68, 25.56], [-2.96, 1.71, 7.61], [-1.48, 2.21, 8.59], [-2.95, 3.41, 9.37], [-1.48, 1.0, 9.95], [-2.97, 4.55, 10.83], [-1.48, 3.74, 11.72], [-2.96, 1.45, 12.24], [-1.48, 2.29, 13.14], [-2.96, 3.19, 14.04], [-1.48, 0.9, 14.54], [-2.96, 0.0, 15.44], [-1.48, 3.69, 16.33], [-2.96, 1.4, 16.83], [-1.48, 2.29, 17.73], [-2.96, 3.19, 18.63], [-1.48, 0.9, 19.12], [-2.96, 0.0, 20.02], [-1.52, 3.67, 20.95], [-2.98, 1.4, 21.53], [-1.49, 2.26, 22.31], [-2.96, 3.24, 23.39], [-1.54, 1.04, 23.98], [-2.95, 4.48, 24.92], [-1.1, 3.67, 25.51], [-0.0, 1.71, 7.61], [-13.31, 2.21, 8.59], [-14.78, 3.41, 9.37], [-13.31, 1.0, 9.95], [-0.01, 4.55, 10.83], [-13.31, 3.74, 11.72], [-14.79, 1.45, 12.24], [-13.31, 2.29, 13.14], [0.0, 3.19, 14.04], [-13.31, 0.9, 14.54], [0.0, 0.0, 15.44], [-13.31, 3.69, 16.33], [0.0, 1.4, 16.83], [-13.31, 2.29, 17.73], [0.0, 3.19, 18.63], [-13.31, 0.9, 19.12], [0.0, 0.0, 20.02], [-13.33, 3.7, 20.89], [-0.05, 1.33, 21.54], [-13.22, 2.38, 22.27], [-14.78, 3.31, 23.1], [-13.29, 1.2, 23.81], [-14.7, 0.07, 24.27], [-13.35, 4.05, 25.52], [-13.75, 1.07, 48.39], [-12.91, 3.31, 48.37], [-11.33, 1.13, 47.73], [-0.56, 3.36, 47.5], [-12.79, 4.31, 46.21], [-13.79, 1.98, 46.2], [-0.67, 4.25, 45.31], [-11.52, 2.06, 45.15], [-14.0, 1.04, 44.01], [-13.02, 3.41, 43.86], [-11.32, 1.12, 42.99], [-0.47, 3.32, 42.84], [-12.79, 4.36, 41.69], [-13.78, 1.96, 41.54], [-0.68, 4.26, 40.66], [-11.53, 2.07, 40.52], [-13.99, 1.02, 39.36], [-13.01, 3.42, 39.22], [-11.32, 1.12, 38.34], [-0.47, 3.32, 38.19], [-12.79, 4.36, 37.04], [-13.78, 1.96, 36.9], [-0.68, 4.26, 36.01], [-11.53, 2.07, 35.87], [-13.99, 1.02, 34.72], [-13.01, 3.42, 34.57], [-11.32, 1.12, 33.7], [-0.47, 3.32, 33.54], [-12.79, 4.36, 32.39], [-13.78, 1.96, 32.25], [-0.68, 4.27, 31.38], [-11.53, 2.06, 31.23], [-13.96, 1.01, 30.05], [-12.98, 3.41, 29.89], [-11.42, 1.09, 29.07], [-0.47, 3.34, 29.0], [-12.96, 4.32, 27.63], [-13.89, 1.93, 27.55], [-0.74, 4.47, 27.01], [-11.38, 1.94, 26.79], [-8.82, 1.07, 48.39], [-7.98, 3.31, 48.37], [-6.4, 1.13, 47.73], [-10.42, 3.36, 47.5], [-7.86, 4.31, 46.21], [-8.87, 1.98, 46.2], [-10.53, 4.25, 45.31], [-6.59, 2.06, 45.15], [-9.07, 1.04, 44.01], [-8.09, 3.41, 43.86], [-6.39, 1.12, 42.99], [-10.33, 3.32, 42.84], [-7.87, 4.36, 41.69], [-8.85, 1.96, 41.54], [-10.54, 4.26, 40.66], [-6.6, 2.07, 40.52], [-9.07, 1.02, 39.36], [-8.08, 3.42, 39.22], [-6.39, 1.12, 38.34], [-10.33, 3.32, 38.19], [-7.87, 4.36, 37.04], [-8.85, 1.96, 36.9], [-10.54, 4.26, 36.01], [-6.6, 2.07, 35.87], [-9.07, 1.02, 34.72], [-8.08, 3.42, 34.57], [-6.39, 1.12, 33.7], [-10.33, 3.32, 33.54], [-7.87, 4.36, 32.39], [-8.85, 1.96, 32.25], [-10.54, 4.27, 31.37], [-6.63, 2.07, 31.21], [-9.03, 1.03, 30.04], [-8.05, 3.44, 29.87], [-6.45, 1.11, 29.02], [-10.34, 3.36, 29.02], [-7.96, 4.33, 27.58], [-8.88, 1.94, 27.63], [-10.34, 4.48, 27.02], [-6.35, 1.96, 26.76], [-3.89, 1.07, 48.39], [-3.06, 3.31, 48.37], [-1.47, 1.13, 47.73], [-5.49, 3.36, 47.5], [-2.93, 4.31, 46.21], [-3.94, 1.98, 46.2], [-5.6, 4.25, 45.31], [-1.66, 2.06, 45.15], [-4.14, 1.04, 44.01], [-3.16, 3.41, 43.86], [-1.46, 1.12, 42.99], [-5.4, 3.32, 42.84], [-2.94, 4.36, 41.69], [-3.92, 1.96, 41.54], [-5.61, 4.26, 40.66], [-1.67, 2.07, 40.52], [-4.14, 1.02, 39.36], [-3.16, 3.42, 39.22], [-1.46, 1.12, 38.34], [-5.4, 3.32, 38.19], [-2.94, 4.36, 37.04], [-3.92, 1.96, 36.9], [-5.61, 4.26, 36.01], [-1.67, 2.07, 35.87], [-4.14, 1.02, 34.72], [-3.16, 3.42, 34.57], [-1.46, 1.12, 33.7], [-5.4, 3.32, 33.54], [-2.94, 4.36, 32.39], [-3.92, 1.96, 32.25], [-5.64, 4.26, 31.38], [-1.66, 2.06, 31.26], [-4.16, 1.04, 30.11], [-3.2, 3.41, 30.03], [-1.49, 1.17, 29.1], [-5.41, 3.36, 28.98], [-3.0, 4.38, 27.87], [-3.9, 1.98, 27.58], [-5.24, 4.55, 26.99], [-1.58, 2.01, 26.75]], "relaxed_positions_A": [[-11.83, 1.71, 7.61], [-10.35, 2.21, 8.59], [-11.83, 3.41, 9.37], [-10.35, 1.0, 9.95], [-11.84, 4.55, 10.83], [-10.35, 3.74, 11.72], [-11.83, 1.45, 12.24], [-10.35, 2.29, 13.14], [-11.83, 3.19, 14.04], [-10.35, 0.9, 14.54], [-11.83, 0.0, 15.44], [-10.35, 3.69, 16.33], [-11.83, 1.4, 16.83], [-10.35, 2.29, 17.73], [-11.83, 3.19, 18.63], [-10.35, 0.9, 19.12], [-11.83, 0.0, 20.02], [-10.34, 3.68, 20.9], [-11.81, 1.37, 21.44], [-10.43, 2.33, 22.4], [-11.83, 3.26, 23.13], [-10.32, 1.06, 23.86], [-11.89, 0.44, 24.92], [-10.46, 3.66, 25.53], [-8.87, 1.71, 7.61], [-7.4, 2.21, 8.59], [-8.87, 3.41, 9.37], [-7.39, 1.0, 9.95], [-8.88, 4.55, 10.83], [-7.39, 3.74, 11.72], [-8.87, 1.45, 12.24], [-7.39, 2.29, 13.14], [-8.87, 3.19, 14.04], [-7.39, 0.9, 14.54], [-8.87, 0.0, 15.44], [-7.39, 3.69, 16.33], [-8.87, 1.4, 16.83], [-7.39, 2.29, 17.73], [-8.87, 3.19, 18.63], [-7.39, 0.9, 19.12], [-8.87, 0.0, 20.02], [-7.38, 3.66, 20.9], [-8.86, 1.37, 21.45], [-7.39, 2.23, 22.18], [-8.86, 3.28, 23.15], [-7.5, 1.07, 23.85], [-8.87, 4.45, 24.5], [-7.5, 3.76, 25.56], [-5.92, 1.71, 7.61], [-4.44, 2.21, 8.59], [-5.91, 3.41, 9.37], [-4.44, 1.0, 9.95], [-5.92, 4.55, 10.83], [-4.44, 3.74, 11.72], [-5.91, 1.45, 12.24], [-4.44, 2.29, 13.14], [-5.91, 3.19, 14.04], [-4.44, 0.9, 14.54], [-5.91, 0.0, 15.44], [-4.44, 3.69, 16.33], [-5.91, 1.4, 16.83], [-4.44, 2.29, 17.73], [-5.91, 3.19, 18.63], [-4.44, 0.9, 19.12], [-5.91, 0.0, 20.02], [-4.44, 3.69, 20.93], [-5.9, 1.32, 21.54], [-4.33, 2.41, 22.42], [-5.94, 3.28, 23.18], [-4.36, 1.05, 23.94], [-5.93, 0.13, 24.33], [-4.8, 3.83, 25.6], [-2.96, 1.71, 7.61], [-1.48, 2.21, 8.59], [-2.95, 3.41, 9.37], [-1.48, 1.0, 9.95], [-2.97, 4.55, 10.83], [-1.48, 3.74, 11.72], [-2.96, 1.45, 12.24], [-1.48, 2.29, 13.14], [-2.96, 3.19, 14.04], [-1.48, 0.9, 14.54], [-2.96, 0.0, 15.44], [-1.48, 3.69, 16.33], [-2.96, 1.4, 16.83], [-1.48, 2.29, 17.73], [-2.96, 3.19, 18.63], [-1.48, 0.9, 19.12], [-2.96, 0.0, 20.02], [-1.5, 3.68, 20.91], [-2.98, 1.41, 21.48], [-1.49, 2.26, 22.34], [-2.95, 3.25, 23.3], [-1.49, 1.0, 23.82], [-2.91, 4.63, 24.99], [-1.17, 3.55, 25.46], [-0.0, 1.71, 7.61], [-13.31, 2.21, 8.59], [-14.78, 3.41, 9.37], [-13.31, 1.0, 9.95], [-0.01, 4.55, 10.83], [-13.31, 3.74, 11.72], [-14.79, 1.45, 12.24], [-13.31, 2.29, 13.14], [0.0, 3.19, 14.04], [-13.31, 0.9, 14.54], [0.0, 0.0, 15.44], [-13.31, 3.69, 16.33], [0.0, 1.4, 16.83], [-13.31, 2.29, 17.73], [0.0, 3.19, 18.63], [-13.31, 0.9, 19.12], [0.0, 0.0, 20.02], [-13.31, 3.68, 20.87], [-0.01, 1.35, 21.47], [-13.24, 2.35, 22.25], [-14.75, 3.3, 23.09], [-13.3, 1.15, 23.79], [-14.72, 0.04, 24.31], [-13.4, 4.07, 25.59], [-13.76, 1.03, 48.47], [-12.92, 3.27, 48.45], [-11.34, 1.08, 47.82], [-0.57, 3.32, 47.58], [-12.8, 4.27, 46.3], [-13.8, 1.94, 46.29], [-0.68, 4.2, 45.39], [-11.53, 2.02, 45.23], [-14.01, 0.99, 44.09], [-13.03, 3.37, 43.94], [-11.33, 1.08, 43.08], [-0.48, 3.27, 42.92], [-12.8, 4.32, 41.77], [-13.78, 1.92, 41.63], [-0.69, 4.22, 40.75], [-11.54, 2.03, 40.6], [-14.0, 0.98, 39.45], [-13.02, 3.38, 39.3], [-11.33, 1.08, 38.43], [-0.48, 3.27, 38.28], [-12.8, 4.32, 37.13], [-13.78, 1.92, 36.98], [-0.69, 4.22, 36.1], [-11.54, 2.03, 35.95], [-14.0, 0.98, 34.8], [-13.02, 3.38, 34.66], [-11.33, 1.08, 33.78], [-0.48, 3.27, 33.63], [-12.8, 4.32, 32.48], [-13.78, 1.92, 32.33], [-0.69, 4.21, 31.44], [-11.54, 2.02, 31.32], [-13.97, 0.97, 30.15], [-13.01, 3.36, 29.98], [-11.4, 1.06, 29.15], [-0.46, 3.28, 29.02], [-12.89, 4.27, 27.78], [-13.89, 1.85, 27.62], [-0.86, 4.35, 26.97], [-11.44, 1.9, 26.86], [-8.83, 1.03, 48.47], [-7.99, 3.27, 48.45], [-6.41, 1.08, 47.82], [-10.43, 3.32, 47.58], [-7.87, 4.27, 46.3], [-8.87, 1.94, 46.29], [-10.54, 4.2, 45.39], [-6.6, 2.02, 45.23], [-9.08, 0.99, 44.09], [-8.1, 3.37, 43.94], [-6.4, 1.08, 43.08], [-10.34, 3.27, 42.92], [-7.87, 4.32, 41.77], [-8.86, 1.92, 41.63], [-10.55, 4.22, 40.75], [-6.61, 2.03, 40.6], [-9.07, 0.98, 39.45], [-8.09, 3.38, 39.3], [-6.4, 1.08, 38.43], [-10.34, 3.27, 38.28], [-7.87, 4.32, 37.13], [-8.86, 1.92, 36.98], [-10.55, 4.22, 36.1], [-6.61, 2.03, 35.95], [-9.07, 0.98, 34.8], [-8.09, 3.38, 34.66], [-6.4, 1.08, 33.78], [-10.34, 3.27, 33.63], [-7.87, 4.32, 32.48], [-8.86, 1.92, 32.33], [-10.56, 4.22, 31.46], [-6.63, 2.04, 31.3], [-9.06, 0.97, 30.14], [-8.03, 3.39, 29.95], [-6.45, 1.03, 29.13], [-10.31, 3.27, 29.09], [-8.01, 4.26, 27.68], [-8.99, 1.85, 27.67], [-10.41, 4.4, 27.07], [-6.6, 1.9, 26.92], [-3.9, 1.03, 48.47], [-3.06, 3.27, 48.45], [-1.48, 1.08, 47.82], [-5.5, 3.32, 47.58], [-2.94, 4.27, 46.3], [-3.94, 1.94, 46.29], [-5.61, 4.2, 45.39], [-1.67, 2.02, 45.23], [-4.15, 0.99, 44.09], [-3.17, 3.37, 43.94], [-1.47, 1.08, 43.08], [-5.41, 3.27, 42.92], [-2.95, 4.32, 41.77], [-3.93, 1.92, 41.63], [-5.62, 4.22, 40.75], [-1.68, 2.03, 40.6], [-4.15, 0.98, 39.45], [-3.16, 3.38, 39.3], [-1.47, 1.08, 38.43], [-5.41, 3.27, 38.28], [-2.95, 4.32, 37.13], [-3.93, 1.92, 36.98], [-5.62, 4.22, 36.1], [-1.68, 2.03, 35.95], [-4.15, 0.98, 34.8], [-3.16, 3.38, 34.66], [-1.47, 1.08, 33.78], [-5.41, 3.27, 33.63], [-2.95, 4.32, 32.48], [-3.93, 1.92, 32.33], [-5.64, 4.22, 31.46], [-1.66, 2.02, 31.32], [-4.18, 1.0, 30.19], [-3.2, 3.37, 30.1], [-1.46, 1.1, 29.14], [-5.43, 3.29, 29.02], [-3.03, 4.33, 27.96], [-3.92, 1.93, 27.67], [-5.3, 4.57, 27.05], [-1.7, 1.9, 26.8]], "largest_force_eV_per_A": 0.07}, "notes_on_the_results": {"warnings": ["Alone, the slab of RuSi has states deep in its gap, as a face that isn't fully reconstructed does. Its bare levels, the dipole and the work may therefore be far from a real surface's, and so may the line-up where the crystals hardly bond.", "In r²SCAN's narrower gaps the two crystals' bands overlap, so charge that passes between them may make the offsets too small."]}, "run_times": ["structure search with the learned potential PET-MAD and D3 (240 atoms): 443 s on 16 vCPUs (AMD EPYC).", "r²SCAN+rVV10 potentials and edges of a bulk crystal in our DFT code, 2 runs (6 to 8 atoms): 4 to 6 s each on 16 vCPUs (AMD EPYC).", "HSE06 band edges of a bulk crystal in our DFT code, 2 runs (6 to 8 atoms): 6 to 9 s each on 16 vCPUs (AMD EPYC).", "r²SCAN+rVV10 relaxation of a slab in our DFT code, 3 runs (120 to 240 atoms): 83 to 1,635 s each on 16 vCPUs (AMD EPYC, Intel Xeon).", "r²SCAN+rVV10 single point of a slab in our DFT code (240 atoms): 418 s on 60 vCPUs (AMD EPYC).", "r²SCAN+rVV10 single point of a slab in our DFT code, 2 runs (120 atoms): 63 to 116 s each on 16 vCPUs (AMD EPYC)."]}